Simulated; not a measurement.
{"series": "Pairs of an interstitial O with a defect on a site of Si in 4H-SiC, at the charge +1", "what_changes": "the partner", "about": "These values are gathered from the members' own records, and the series may have further members that aren't given here. A pair of members is compared in the methods that have both. The methods disagree on it if two put it in opposite orders, each by more than any stated margin, and it's otherwise too close to tell if one is within that margin. Signs are counted likewise. A percentage is null where the mean size is within the margin. Agreement between methods doesn't show that they're right.", "quantities": [{"quantity": "the relaxation volume with the Fermi level tied to the conduction band's edge, in Å³", "methods_and_checks": ["Plane-wave PAW DFT, from supercells' stresses, with each method on its own lattice. Against measurements, and as a share of their mean size, HSE06 missed the volumes of 12 dopants in Si, Ge, GaAs and diamond by 20% on average, the pressure shifts of 16 levels in Si, Ge, GaAs and InP by 19%, and the traceless dipoles of 6 defects in Si and diamond by 26%, with every clear sign right. Most of those levels' shifts are largely the band's own. No other host was checked, and so no oxide or nitride."], "members": [{"member": "Al on a site of Si", "HSE06": 12.9, "DD-r²SCAN": 13.0, "r²SCAN": 13.1}, {"member": "As on a site of Si", "HSE06": 12.2, "DD-r²SCAN": 12.3, "r²SCAN": 12.7}, {"member": "Ga on a site of Si", "HSE06": 14.5, "DD-r²SCAN": 14.4, "r²SCAN": 14.5}, {"member": "P on a site of Si", "HSE06": 7.5, "DD-r²SCAN": 7.6, "r²SCAN": 7.8}, {"member": "Sc on a site of Si", "HSE06": 18.0, "DD-r²SCAN": 18.2, "r²SCAN": 18.3}, {"member": "Ti on a site of Si", "HSE06": 14.5, "DD-r²SCAN": 14.7, "r²SCAN": 14.8}], "agreement": {"margin": 0.7, "all methods": {"on_each_member's_sign": {"agree": 6, "disagree": 0}, "on_each_pair's_order": {"agree": 13, "disagree": 0, "too_close_to_tell": 2}}, "DD-r²SCAN against HSE06": {"on_each_member's_sign": {"agree": 6, "disagree": 0}, "on_each_pair's_order": {"agree": 13, "disagree": 0, "too_close_to_tell": 2}, "mean_difference": 0.1, "mean_absolute_difference_as_percent_of_the_mean_size": 1.0, "mean_absolute_difference_in_changes_between_members_as_percent_of_their_mean_size": 3.0}, "r²SCAN against HSE06": {"on_each_member's_sign": {"agree": 6, "disagree": 0}, "on_each_pair's_order": {"agree": 13, "disagree": 0, "too_close_to_tell": 2}, "mean_difference": 0.267, "mean_absolute_difference_as_percent_of_the_mean_size": 2.0, "mean_absolute_difference_in_changes_between_members_as_percent_of_their_mean_size": 4.6}}}]}